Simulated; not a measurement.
{"property": "structure and energy of a dislocation's core", "host": "SiC", "host_structure": "zinc-blende", "dislocation": "Frank partial of interstitial type", "burgers_vector": "1/3⟨111⟩, 2.52 Å long", "line": "⟨110⟩", "fault_plane": "{111}", "form": "Si core: 5/7 ring, with every atom fourfold; C core: a bonding that the learned potential proposed (rings as seen along the line)", "series": "The Frank partial of interstitial type by host and by form, and the dislocations of 3C-SiC.", "cell": "A periodic cell of 312 atoms, 6.2 Å long along the line, has two straight dislocations of opposite sign, joined by a ribbon of extrinsic stacking fault. Each lies 15 Å from the nearest other, and the cell was strained to cancel its mean stress, except along the line. The two cores are chemically unlike.", "method": "Plane-wave PAW DFT, at 0 K, with no vibrations or spin–orbit coupling. Every run has a cutoff of 330 eV (the middle of its fade, and below the program's default for many elements) and Gaussian smearing of 0.01 eV. r²SCAN relaxed the structures, at its own lattice. The values in HSE06 and a dielectric-dependent r²SCAN hybrid (15.3% exact exchange, which is 1/ε∞ in r²SCAN) are single points on those. Each supercell's energy follows the DFT code's search for lower electronic states, magnetic ones included. Forces are under 0.005 eV/Å on a 1×1×2 k-mesh that is shifted by a quarter step. The final energies and bands are on Γ-centred meshes, of 1×1×6 in r²SCAN, and 1×1×4 in HSE06 and the dielectric-dependent r²SCAN hybrid.", "search": "Classical potentials, fitted to other crystals of this sort or to this one, relaxed 7854 starts from elasticity, some after heating. DFT relaxed 3 of their low or well-known forms. The learned potential PET-MAD then relaxed 480 random leaps from the lowest, and DFT relaxed 2 of its other forms. Only neutral, stoichiometric cells of this period were tried.", "definition": "Energies are for each Å of one dislocation, as the mean of the two. The excess is over the same atoms in the perfect crystal, and depends on this cell. The core's energy is that less the array's anisotropic elastic energy and the fault's, such that a lone dipole of width d along x has 2 E_core + 2 K ln(d/b) + γd. So it depends on the choice of b as the core's radius. The excess volume is the cell's over the crystal's for the same atoms, at the crystal's length along the line. Forms are compared by the core's energy, with r²SCAN's elastic and fault energies in every method.", "known_errors": "This kind of calculation missed its check against measurements. Only 4 of 11 HSE06 level depths were within a factor of 1.5 (median error 61%), and those of partials in CdTe, ZnSe and GaN, which charge each other in these cells, were 680–850% too deep. r²SCAN matched 9 of 11 imaged forms, no better than guessing, missing AlN's edge and GaN's mixed core. Two spacings in CdTe were 1% and 11% too wide. Energies and bond lengths are unchecked. For the lowest forms of 12 partials and Lomer dislocations, a cell with 1.8 times the atoms changed the core's energy by 0.005 eV/Å (2%) on average, and the array's HSE06 gap by 0.05 eV (5%). Split and metallic cores can change several times as much. In 19 random cases, twice as many leaps from another seed found a lower form twice, by up to 0.015 eV/Å (4%), and once missed the first search's, by 0.07 eV/Å (12%). In 58 tests of r²SCAN, PBEsol and RPBE on small cells, these settings gave forces within 0.5% of those at 600 eV with the default cores.", "doubts": ["Some of these results are doubtful; see the notes after them."], "excess_energy_eV_per_ang": {"r²SCAN": 2.628, "HSE06": 2.63, "dielectric-dependent r²SCAN hybrid": 2.722}, "agreement": "They span 0.094 eV/Å, or 4% of their mean size.", "in_r²SCAN": {"core_energy_eV_per_ang": 2.153, "elastic_energy_eV_per_ang": 0.477, "prefactor_K_eV_per_ang": 0.79, "fault_energy_mJ_per_m2": -2, "excess_volume_ang3_per_ang": 2.0, "crystal": {"lattice_ang": {"a": 4.356}, "stiffness_GPa": {"C11": 413, "C12": 134, "C44": 260}}}, "forms": {"energy_over_r²SCAN's_lowest_form_eV_per_ang": {"Si core: 5/7 ring, with every atom fourfold; C core: a bonding that the learned potential proposed (rings as seen along the line)": {"r²SCAN": 0.0, "HSE06": 0.0, "dielectric-dependent r²SCAN hybrid": 0.0}, "Si core: 5/7 ring, with every atom fourfold; C core: a bonding that a classical potential proposed (rings as seen along the line)": {"r²SCAN": 0.035, "HSE06": 0.023, "dielectric-dependent r²SCAN hybrid": 0.026}, "Si core: 5/7 ring, with every atom fourfold; C core: another bonding, which relaxed from the start '5/7 ring, with every atom fourfold' (rings as seen along the line)": {"r²SCAN": 0.069, "HSE06": 0.069, "dielectric-dependent r²SCAN hybrid": 0.068}}, "agreement": "No method puts another form more than 0.005 eV/Å below r²SCAN's lowest."}, "Kohn_Sham_levels": {"about": "In eV above the perfect crystal's valence edge, as the potential at the atoms farthest from the cores places it, and at the mesh's k-points. They include the shifts from the array's strain and its fault. Where has_gap is false, bands overlap or are partly filled. bands has up to four filled and four empty ones that reach into the gap (in a magnetic cell each is one spin's), each as its lowest and highest level, its filling, and at its end nearest mid-gap its shares within 2.3 bonds of the Si core and the C core (where an even spread gives 0.11).", "r²SCAN": {"crystal's_gap": 1.72, "highest_filled_level": 1.93, "lowest_empty_level": 1.92, "has_gap": false}, "HSE06": {"crystal's_gap": 2.23, "highest_filled_level": 2.19, "lowest_empty_level": 2.35, "has_gap": true, "bands": [[0.11, 0.45, 1.0, 0.02, 0.84], [0.11, 0.45, 1.0, 0.02, 0.84], [0.59, 0.99, 1.0, 0.0, 0.86], [0.59, 2.19, 1.0, 0.16, 0.07]]}, "dielectric-dependent r²SCAN hybrid": {"crystal's_gap": 2.6, "highest_filled_level": 2.33, "lowest_empty_level": 2.65, "has_gap": true}}, "structure_in_r²SCAN": {"about": "z is along the line, and y normal to {111}. The atoms nearest to a core are given as element, x, y and z in Å from its middle, and Löwdin charge in e (less the cell's mean). Atoms count as bonded within 1.2 times the crystal's bond, and like ones that share no unlike neighbour within 1.22 times their covalent radii's sum and 1.4 bonds (1.5 if both lack a neighbour). A core is named after the element of most of its oddly bonded atoms.", "cell_ang": [[16.08, -16.31, -0.14], [16.26, 16.31, -0.23], [0.0, 0.0, 6.16]], "Si core": {"period_ang": 3.08, "in_6.16_ang_of_line": {"rings_of_3_4_5_or_7_atoms": {"5": 4, "7": 6}, "atoms_without_their_four_usual_neighbours": {"Si bonded to 2 C and 2 Si": 4}}, "shortest_and_longest_bonds_ang": {"Si–C": [1.8, 2.12], "Si–Si": [2.19, 2.36]}, "least_and_greatest_bond_angle_deg": [85, 136], "least_and_greatest_Voronoi_volume_percent_over_the_crystal's": [-11.5, 17.6], "electron's_potential_energy_around_it_over_the_far_atoms'_eV": -0.18, "atoms": ["Si 0.63 -0.81 2.73 0.59", "Si 0.63 -0.81 5.81 0.59", "Si 1.32 0.71 4.39 0.57", "Si 1.32 0.71 1.31 0.57", "C -0.99 -1.34 5.05 -0.99", "C -0.99 -1.34 1.96 -0.99", "Si -1.81 -0.47 3.44 0.96", "Si -1.81 -0.47 0.36 0.96", "C -1.64 1.64 0.17 -0.96", "C -1.64 1.64 3.25 -0.96", "C 1.03 2.47 1.56 -1.05", "C 1.03 2.47 4.64 -1.05", "Si 0.04 2.81 3.12 1.03", "Si 0.04 2.81 0.04 1.03", "C 2.05 -1.96 6.09 -1.08", "C 2.05 -1.96 3.01 -1.08", "C 3.08 0.32 1.43 -1.10", "C 3.08 0.32 4.52 -1.10", "Si 2.99 -1.49 1.47 1.13", "Si 2.99 -1.49 4.55 1.13", "Si -0.91 -3.29 1.78 1.02", "Si -0.91 -3.29 4.86 1.02", "Si -2.58 2.26 1.70 0.98", "Si -2.58 2.26 4.78 0.98"]}, "C core": {"period_ang": 3.08, "in_6.16_ang_of_line": {"rings_of_3_4_5_or_7_atoms": {"5": 2, "7": 6}, "atoms_without_their_four_usual_neighbours": {"C bonded to 1 C and 2 Si": 4}}, "shortest_and_longest_bonds_ang": {"Si–C": [1.79, 2.05], "C–C": [1.36, 1.36]}, "least_and_greatest_bond_angle_deg": [87, 143], "least_and_greatest_Voronoi_volume_percent_over_the_crystal's": [-13.1, 12.3], "electron's_potential_energy_around_it_over_the_far_atoms'_eV": 0.15, "atoms": ["C 0.31 0.51 0.88 -0.51", "C 0.31 0.51 3.96 -0.51", "C -0.24 -0.66 1.28 -0.59", "C -0.24 -0.66 4.36 -0.59", "Si -1.06 1.71 3.27 1.04", "Si -1.06 1.71 0.19 1.04", "Si -2.04 -0.46 1.51 1.11", "Si -2.04 -0.46 4.59 1.11", "Si 2.03 0.98 4.32 1.01", "Si 2.03 0.98 1.24 1.01", "C -2.03 1.33 1.70 -1.09", "C -2.03 1.33 4.78 -1.09", "Si 0.09 -2.44 4.53 1.04", "Si 0.09 -2.44 1.45 1.04", "C 2.85 0.19 2.80 -0.98", "C 2.85 0.19 5.88 -0.98", "C -2.81 -1.09 6.13 -1.12", "C -2.81 -1.09 3.05 -1.12", "C 1.04 -2.88 2.98 -1.03", "C 1.04 -2.88 6.06 -1.03", "Si 2.75 -1.85 2.91 1.01", "Si 2.75 -1.85 5.99 1.01", "C 1.92 2.97 4.49 -1.00", "C 1.92 2.97 1.41 -1.00"]}}, "notes_on_the_results": {"doubts": ["In r²SCAN this cell has little or no gap, so its energy and structure may depend on the few k-points along the line, and a hybrid's gap or moments there can be false.", "The DFT code warned of gap_may_close in HSE06 and the dielectric-dependent r²SCAN hybrid."]}, "run_times": ["r²SCAN relaxations of a clean dipole's atoms and cell, in the DFT code, 3 runs (312 atoms): 950 to 1,449 s each on 8 vCPUs (AMD EPYC).", "r²SCAN band edges of a clean dipole, in the DFT code, 2 runs (312 atoms): 30 to 52 s each on 16 vCPUs (AMD EPYC).", "r²SCAN band edges of a clean dipole, in the DFT code (312 atoms): 20 s on one H200.", "r²SCAN single point of a clean dipole, with a search for lower electronic states, in the DFT code (312 atoms): 461 s on 16 vCPUs (AMD EPYC).", "HSE06 single point of a clean dipole, with a search for lower electronic states, in the DFT code (312 atoms): 20 s on one H200.", "dielectric-dependent r²SCAN hybrid single point of a clean dipole, with a search for lower electronic states, in the DFT code (312 atoms): 40 s on one H200.", "r²SCAN relaxations of the stacking fault alone, in the DFT code (14 atoms): 22 s on 8 vCPUs (AMD EPYC).", "a search for other forms of the cores, with the learned potential PET-MAD, 3 runs (312 atoms): 428 to 742 s each on 16 vCPUs (AMD EPYC, Intel Xeon).", "r²SCAN single point of the perfect supercell, with a search for lower electronic states, in the DFT code (288 atoms): 140 s on 8 vCPUs (AMD EPYC).", "HSE06 single point of the perfect supercell, with a search for lower electronic states, in the DFT code (288 atoms): 17 s on one H100.", "dielectric-dependent r²SCAN hybrid single point of the perfect supercell, with a search for lower electronic states, in the DFT code (288 atoms): 25 s on one H200."]}